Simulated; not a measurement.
{"material": "Fm-3m Ir(111) on I-42d CuBSe₂(103)", "family": "metals on semiconductors and insulators", "design": {"substrate": "CuBSe2", "film": "Ir", "fit": 1}, "method": "One abrupt interface between two stoichiometric slabs in vacuum, at 0 K, with the film strained to the substrate. Indices are on the axes of each space group's standard setting. Each crystal was relaxed beforehand in r²SCAN+rVV10 in VASP. The learned potential PET-MAD ranked its faces and endings, and with D3 chose the arrangement, and but for magnetic metals and some other magnets set the film's thinning and inner displacements and each slab's far face, which DFT holds as they are. r²SCAN+rVV10 in our DFT code (PAW, 480 eV, dipole correction) relaxed up to 6 Å on each side of the interface, and the same atoms of each slab alone, for up to three pairs of endings. The values are those of the pair with the highest work of separation less the cost of its two cuts, which is the potential's less what the bare slabs gain in DFT. Band edges are those of the unstrained bulk crystals in HSE06, plus any spin–orbit shift from r²SCAN in VASP, lined up by the atoms' potentials in each slab's middle, and followed to the interface along any field there.", "check_against_measurements": {"summary": "The barriers were compared with published measurements on 249 pairs, whatever face was measured and with a pair's two barriers related by its measured gap, and were 0.45 eV off for electrons and 0.53 for holes (root mean square), with the largest misses on wide gaps. Their differences between two substrates under one metal beat predicting none, though for electrons only narrowly without the gaps of over 5 eV, but those between two metals on one substrate didn't: they were 0.44 eV off against 0.38, though 70% of those measured at 0.2 eV or more had the right sign. The works were compared with those of 62 pairs, mostly from liquid drops on ceramics or glass and then raised by 28% (the median by which the solid metals' calculated surface energies exceed their liquids' measured surface tensions), and were 0.76 J/m² too high on average, most of all on nitrides, SiC and diamond, and their differences were worse than predicting none (1.04 against 0.54 J/m²). The dipole is unchecked. Where two metals' barriers were calculated to differ by 0.65 eV or more, the measured difference was typically a third of that, so a ranking of metals is the calculation's, and may not hold in real contacts. The 25 electron barriers that were calculated at 0.6 eV or less, with 1.5 eV or more for holes, were 0.5 eV too low on average. About a fifth of the library was added after this comparison: most of its magnets, ordered alloys and semimetals, every crystal of over 24 atoms, and those with Pr, Nd or a noble gas. Eleven electron barriers with those metals, seven of them Cr's, were then 0.77 eV off, or 0.43 without Cr on BN, which was 2.2 eV too low. Three more were stopped unfinished.", "properties": {"electron barrier": {"bar": "missed, with an error in a change of substrate of 0.63 eV, against a bar of 0.40 and 1.31 for predicting no change", "least_change_taken_as_resolved": "0.65 eV"}, "hole barrier": {"bar": "missed, with an error in a change of substrate of 0.80 eV, against a bar of 0.40 and 1.71 for predicting no change", "least_change_taken_as_resolved": "0.8 eV"}}, "failed": {"a barrier's change between two metals on one substrate": "an error of 0.44 eV, against a bar of 0.40 and 0.38 for predicting no change", "work of separation": "an error in a change of 1.04 J/m², against a bar of 0.45 and 0.54 for predicting no change"}}, "known_limit": "Against measurements of liquid metals on crystals with a gap, this method's works of separation did worse than predicting no change. They are those of ideal, clean faces, and can be many times the measured ones, above all on diamond, SiC and nitrides. Our DFT code often warns that a k-mesh, which is shifted off Γ, lacks the crystal's symmetry. For 107 bulk crystals with that warning, the HSE06 gaps were within 0.1 eV of VASP's. Its effect on the slabs is untested.", "warnings": ["Nothing tests how far the two crystals would react in time, or whether this interface could be grown. Other faces, endings or oxygen contents can give very different values."], "caution": "Some of these results are doubtful; see the notes after them.", "substrate": {"formula": "CuBSe2", "space_group": "I-42d", "lattice_lengths_A": [5.273, 5.273, 9.643], "face": "(103)", "cells_in_the_ending": 1, "outer_planes_before_relaxing": "Se, B at 0.5 Å, Se at 0.8 Å, B at 1.2 Å", "on_the_relaxed_bare_face": "each element's outermost atom lies at a depth of 0.0 Å for Se, 1.1 Å for B and 1.8 Å for Cu", "hse06_gap_eV": 2.34, "r2scan_rvv10_gap_without_spin_orbit_coupling_eV": 1.66, "spin_orbit_coupling_included": true, "bare_ionisation_energy_eV": 6.18, "bare_electron_affinity_eV": 3.84}, "film": {"formula": "Ir", "space_group": "Fm-3m", "lattice_lengths_A": [3.833, 3.833, 3.833], "face": "(111)", "cells_in_the_ending": 1, "outer_planes_before_relaxing": "Ir, Ir at 2.2 Å", "note": "The lattice lengths are the unstrained crystal's, and the bare levels the strained film's.", "bare_work_function_eV": 5.62}, "fit": "8 cells of Ir(111) on 1 of CuBSe₂(103), with [10-1] along [010], in 48.9 Å² and 104 atoms; the film is strained by −1.3% and −2.7% in the plane and +1.2% along its normal", "values": {"electron_barrier_eV": 1.74, "hole_barrier_eV": 0.61, "work_of_separation_J_per_m2": 1.88, "shortest_distance_across_A": 2.07, "interface_dipole_eV": 0.04}, "standard_errors": {}, "definitions": {"electron_barrier_eV": "The substrate's conduction edge less the Fermi level.", "hole_barrier_eV": "The Fermi level less the substrate's valence edge.", "work_of_separation_J_per_m2": "The energy to part the interface into two relaxed slabs, with the film still strained.", "shortest_distance_across_A": "The shortest distance between an atom of the substrate and one of the film.", "interface_dipole_eV": "How far joining raises the film's levels against the substrate's, from where a common vacuum level puts them."}, "search": ["the learned potential PET-MAD, with D3's dispersion, relaxed 32 placings of 2 pairs of endings, and has a work of separation of 1.85 J/m² for this one", "CuBSe₂ ends, before relaxing and in one cell of its face, in Se, B at 0.5 Å, Se at 0.8 Å, B at 1.2 Å"], "other_endings": ["in the same DFT with CuBSe₂ ending in Cu, Se at 0.3 Å, CuSe at 0.8 Å, B at 1.4 Å, which ranks 0.39 J/m² behind: electron barrier 1.15 eV, hole barrier 1.19 eV, dipole +1.23 eV and work of separation 1.50 J/m², with a bare ionisation energy of 5.58 eV for CuBSe₂ and Ir–Se nearest across (its joined cell's furthest atom, of B, moved 0.57 Å)"], "bonding": "shortest distance across 2.07 Å (Ir–B, the film's atom first); contacts within 1.17 times their covalent radii and 0.7 Å of both atoms' shortest: Ir–B 6.1 per nm² at 2.07–2.13 Å, Ir–Se 8.2 per nm² at 2.39–2.47 Å", "structure": {"cell_A": [[5.273, 0.0, 0.0], [-2.637, 9.264, 0.0], [0.0, 0.0, 44.8]], "symbols": "Cu Se Cu Se B Se B Se Cu Se Cu Se B Se B Se Cu Se Cu Se B Se B Se Cu Se Cu Se B Se B Se Cu Se Cu Se B Se B Se Cu Se Cu Se B Se B Se Cu Se Cu Se B Se B Se Ir Ir Ir Ir Ir Ir Ir Ir Ir Ir Ir Ir Ir Ir Ir Ir Ir Ir Ir Ir Ir Ir Ir Ir Ir Ir Ir Ir Ir Ir Ir Ir Ir Ir Ir Ir Ir Ir Ir Ir Ir Ir Ir Ir Ir Ir Ir Ir", "substrate_atoms": 56, "positions_from_the_learned_potential_A": [[2.8, 3.95, 7.08], [4.51, 2.54, 6.74], [3.15, 0.84, 7.62], [1.27, 7.93, 7.16], [0.39, 6.68, 8.3], [1.08, 4.8, 8.28], [-0.03, 2.97, 8.59], [1.33, 1.43, 9.05], [2.47, 8.77, 9.09], [-1.07, 7.05, 9.64], [2.69, 5.25, 9.98], [3.97, 3.28, 10.22], [2.63, 1.73, 10.67], [1.1, 9.26, 11.01], [-0.0, 7.54, 11.37], [1.33, 5.98, 11.81], [-0.0, 4.02, 12.04], [1.56, 2.27, 12.38], [-0.0, 0.52, 12.72], [-1.32, 7.82, 12.94], [2.64, 6.27, 13.41], [3.71, 4.52, 13.75], [2.64, 2.77, 14.1], [3.96, 1.22, 14.57], [-0.0, 8.53, 14.78], [1.56, 6.77, 15.13], [-0.0, 5.02, 15.47], [1.32, 3.06, 15.69], [-0.0, 1.51, 16.16], [-1.56, 9.02, 16.5], [2.64, 7.27, 16.84], [-1.32, 5.73, 17.31], [2.64, 3.76, 17.53], [4.2, 2.01, 17.87], [2.64, 0.26, 18.21], [1.32, 7.56, 18.43], [-0.0, 6.02, 18.9], [1.08, 4.26, 19.24], [-0.0, 2.51, 19.59], [1.32, 0.98, 20.03], [2.7, 8.24, 20.26], [-1.07, 6.47, 20.65], [2.58, 4.78, 21.01], [3.93, 2.83, 21.14], [2.62, 1.3, 21.62], [1.02, 8.75, 21.84], [0.03, 7.0, 22.36], [1.38, 5.52, 22.9], [0.06, 3.57, 22.91], [1.44, 1.73, 23.28], [-2.42, 9.02, 23.23], [-1.17, 7.26, 24.04], [2.77, 5.75, 24.6], [3.67, 3.86, 24.54], [2.13, 2.58, 25.15], [4.01, 0.29, 25.08], [-1.39, 5.13, 38.06], [-0.07, 4.35, 35.86], [-0.07, 5.88, 33.64], [-1.4, 5.11, 31.39], [-0.07, 4.34, 29.18], [-0.04, 5.86, 27.01], [-0.07, 2.81, 38.06], [1.25, 2.03, 35.86], [1.24, 3.57, 33.64], [-0.07, 2.79, 31.37], [1.27, 2.02, 29.11], [1.26, 3.54, 26.8], [1.25, 5.13, 38.06], [2.57, 4.35, 35.86], [2.56, 5.88, 33.64], [1.25, 5.09, 31.41], [2.56, 4.33, 29.14], [2.54, 5.9, 26.66], [2.57, 2.81, 38.06], [3.88, 2.03, 35.86], [3.88, 3.57, 33.64], [2.57, 2.79, 31.4], [3.89, 2.02, 29.15], [3.91, 3.6, 26.95], [3.89, 0.49, 38.06], [2.57, 8.98, 35.86], [-0.07, 1.25, 33.64], [3.88, 0.47, 31.38], [2.58, 8.95, 29.16], [-0.06, 1.23, 26.95], [1.25, 0.49, 38.06], [-0.07, 8.98, 35.86], [2.56, 1.25, 33.64], [1.25, 0.49, 31.37], [-0.06, 8.95, 29.18], [2.54, 1.25, 26.73], [-0.07, 7.44, 38.06], [1.25, 6.66, 35.86], [1.24, 8.2, 33.64], [-0.07, 7.42, 31.42], [1.25, 6.63, 29.2], [1.25, 8.14, 27.01], [2.57, 7.44, 38.06], [-1.39, 6.66, 35.86], [-1.39, 8.2, 33.64], [2.56, 7.42, 31.38], [-1.4, 6.63, 29.17], [-1.38, 8.16, 26.98]], "relaxed_positions_A": [[2.8, 3.95, 7.08], [4.51, 2.54, 6.74], [3.15, 0.84, 7.62], [1.27, 7.93, 7.16], [0.39, 6.68, 8.3], [1.08, 4.8, 8.28], [-0.03, 2.97, 8.59], [1.33, 1.43, 9.05], [2.47, 8.77, 9.09], [-1.07, 7.05, 9.64], [2.69, 5.25, 9.98], [3.97, 3.28, 10.22], [2.63, 1.73, 10.67], [1.1, 9.26, 11.01], [-0.0, 7.54, 11.37], [1.33, 5.98, 11.81], [0.0, 4.02, 12.04], [1.56, 2.27, 12.38], [0.0, 0.52, 12.72], [-1.32, 7.82, 12.94], [2.64, 6.27, 13.41], [3.71, 4.52, 13.75], [2.64, 2.77, 14.1], [3.96, 1.22, 14.57], [0.0, 8.53, 14.78], [1.56, 6.77, 15.13], [0.0, 5.02, 15.47], [1.32, 3.06, 15.69], [0.0, 1.51, 16.16], [-1.56, 9.02, 16.5], [2.64, 7.27, 16.84], [-1.32, 5.73, 17.31], [2.64, 3.76, 17.53], [4.2, 2.01, 17.87], [2.64, 0.26, 18.21], [1.32, 7.56, 18.43], [0.0, 6.02, 18.9], [1.08, 4.26, 19.24], [0.0, 2.51, 19.59], [1.32, 0.98, 20.03], [2.71, 8.24, 20.25], [-1.07, 6.47, 20.65], [2.57, 4.78, 21.02], [3.92, 2.82, 21.14], [2.62, 1.28, 21.63], [1.03, 8.74, 21.84], [0.03, 6.99, 22.38], [1.38, 5.52, 22.92], [0.09, 3.55, 22.88], [1.47, 1.72, 23.31], [-2.43, 9.02, 23.24], [-1.18, 7.26, 24.06], [2.78, 5.72, 24.61], [3.7, 3.84, 24.53], [2.16, 2.61, 25.17], [4.04, 0.29, 25.1], [-1.38, 5.13, 38.05], [-0.06, 4.35, 35.86], [-0.06, 5.89, 33.64], [-1.39, 5.11, 31.4], [-0.05, 4.33, 29.18], [-0.02, 5.85, 27.03], [-0.06, 2.81, 38.05], [1.26, 2.03, 35.86], [1.26, 3.57, 33.64], [-0.06, 2.8, 31.38], [1.28, 2.01, 29.14], [1.26, 3.53, 26.85], [1.26, 5.13, 38.05], [2.58, 4.35, 35.86], [2.57, 5.89, 33.64], [1.25, 5.09, 31.43], [2.58, 4.33, 29.17], [2.56, 5.89, 26.66], [2.58, 2.81, 38.05], [3.9, 2.03, 35.86], [3.89, 3.57, 33.64], [2.58, 2.79, 31.41], [3.9, 2.02, 29.17], [3.93, 3.6, 26.97], [3.9, 0.5, 38.05], [2.58, 8.98, 35.86], [-0.06, 1.25, 33.64], [3.9, 0.47, 31.4], [2.59, 8.95, 29.18], [-0.03, 1.21, 26.97], [1.26, 0.5, 38.05], [-0.06, 8.98, 35.86], [2.57, 1.25, 33.64], [1.26, 0.48, 31.38], [-0.05, 8.96, 29.18], [2.56, 1.24, 26.75], [-0.06, 7.44, 38.05], [1.26, 6.67, 35.86], [1.26, 8.2, 33.64], [-0.07, 7.42, 31.42], [1.26, 6.63, 29.2], [1.28, 8.13, 27.01], [2.58, 7.44, 38.05], [-1.38, 6.67, 35.86], [-1.38, 8.2, 33.64], [2.57, 7.42, 31.4], [-1.39, 6.63, 29.18], [-1.36, 8.15, 26.99]], "largest_force_eV_per_A": 0.012}, "notes_on_the_results": {"warnings": ["The crystals have begun to react or mix, and the values include that. These atoms have lost at least half of their shortest bonds to their own crystal, and are bonded to the other: 1 Se of CuBSe₂ (from B to Ir)."]}, "run_times": ["structure search with the learned potential PET-MAD and D3 (104 atoms): 171 s on 16 vCPUs (Intel Xeon).", "r²SCAN+rVV10 potentials and edges of a bulk crystal in our DFT code (8 atoms): 9 s on 16 vCPUs (AMD EPYC).", "HSE06 band edges of a bulk crystal in our DFT code (8 atoms): 15 s on 16 vCPUs (AMD EPYC).", "r²SCAN+rVV10 relaxation of a slab in our DFT code, 5 runs (48 to 104 atoms): 56 to 433 s each on 16 vCPUs (AMD EPYC, Intel Xeon).", "r²SCAN+rVV10 single point of a slab in our DFT code, 5 runs (48 to 104 atoms): 62 to 313 s each on 16 vCPUs (AMD EPYC, Intel Xeon)."]}